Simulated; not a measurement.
{"series": "Wet etching of Ge(OH)₃–OGe(OH)₃ by HF", "what_changes": "the number of explicit waters", "about": "These values are gathered from the members' own records, and the series may have further members that aren't given here. A pair of members is compared in the methods that have both. The methods disagree on it if two put it in opposite orders, each by more than any stated margin, and it's otherwise too close to tell if one is within that margin. Signs are counted likewise. A percentage is null where the mean size is within the margin. Agreement between methods doesn't show that they're right.", "quantities": [{"quantity": "the free-energy barrier at 25 °C, in kJ/mol, as the largest rise from the separate reactants, their complex or an intermediate", "methods_and_checks": ["Each cluster is a free molecule, whose name gives the bond that breaks after a dash, or as atoms 1 and 2 of its SMILES, and one step's rate isn't a film's etch rate. The functionals' values are def2-TZVPD single points by PySCF 2.15.1, in SMD water unless another continuum is named, on B3LYP-D4's structures, which a learned potential proposed, and with B3LYP-D4's vibrations. Any CCSD(T) is Psi4 1.11's DLPNO, with MP2's correction to the basis limit and ωB97M-V's solvation. The separate reactants are the cluster alone, and the etchant with its waters, each at 1 mol/L but for water, which is pure. Every method's barrier is along the path whose top is the lowest found by ωB97M-V, though it may start from a minimum beside that path, and every method's highest free energy is on that same path, which needn't be the lowest by the other methods. These calculations missed their check against measurements. ωB97M-V's barriers are 13 kJ/mol (17%) off on average for molecules in water, and order 49 of 53 clearly different pairs rightly, but its differences are about as far off as the measured ones are large. Against films' etch rates it's 27 kJ/mol (30%) off for Si, Ge and their compounds, and 44 (54%) too low for metals' oxides. It orders only 24 of 35 clear pairs of films rightly, and wrongly makes nitride faster than silica in dilute HF, and Ge slower than Si in H₂O₂."], "members": [{"member": "no further water molecules", "note": "Associative.", "ωB97M-V": 73.8, "PBE0-D3(BJ)": 65.8, "r²SCAN-D4": 63.9, "LC-ωPBE-D3(BJ)": 70.7, "ωB97M-V in C-PCM": 74.0}, {"member": "1 further water molecule", "note": "Associative.", "ωB97M-V": 35.3, "PBE0-D3(BJ)": 37.5, "r²SCAN-D4": 24.7, "LC-ωPBE-D3(BJ)": 40.2, "ωB97M-V in C-PCM": 38.1}, {"member": "2 further water molecules", "note": "Associative. Its record lists a doubt.", "ωB97M-V": 40.3, "PBE0-D3(BJ)": 40.3, "r²SCAN-D4": 27.9, "LC-ωPBE-D3(BJ)": 46.5, "ωB97M-V in C-PCM": 47.9}, {"member": "3 further water molecules", "note": "Associative.", "ωB97M-V": 32.7, "PBE0-D3(BJ)": 30.7, "r²SCAN-D4": 22.2, "LC-ωPBE-D3(BJ)": 35.5, "ωB97M-V in C-PCM": 34.0}, {"member": "4 further water molecules", "note": "Associative.", "ωB97M-V": 35.7, "PBE0-D3(BJ)": 37.5, "r²SCAN-D4": 31.1, "LC-ωPBE-D3(BJ)": 40.7, "ωB97M-V in C-PCM": 51.0}, {"member": "6 further water molecules", "note": "Associative.", "ωB97M-V": 19.9, "PBE0-D3(BJ)": 18.9, "r²SCAN-D4": 16.8, "LC-ωPBE-D3(BJ)": 24.5, "ωB97M-V in C-PCM": 22.5}], "agreement": {"margin": 4.0, "all methods": {"on_each_member's_sign": {"agree": 6, "disagree": 0}, "on_each_pair's_order": {"agree": 10, "disagree": 0, "too_close_to_tell": 5}}, "PBE0-D3(BJ) against ωB97M-V": {"on_each_member's_sign": {"agree": 6, "disagree": 0}, "on_each_pair's_order": {"agree": 10, "disagree": 0, "too_close_to_tell": 5}, "mean_difference": -1.17, "mean_absolute_difference_as_percent_of_the_mean_size": 6.3, "mean_absolute_difference_in_changes_between_members_as_percent_of_their_mean_size": 21.7}, "r²SCAN-D4 against ωB97M-V": {"on_each_member's_sign": {"agree": 6, "disagree": 0}, "on_each_pair's_order": {"agree": 10, "disagree": 0, "too_close_to_tell": 5}, "mean_difference": -8.52, "mean_absolute_difference_as_percent_of_the_mean_size": 21.5, "mean_absolute_difference_in_changes_between_members_as_percent_of_their_mean_size": 22.2}, "LC-ωPBE-D3(BJ) against ωB97M-V": {"on_each_member's_sign": {"agree": 6, "disagree": 0}, "on_each_pair's_order": {"agree": 12, "disagree": 0, "too_close_to_tell": 3}, "mean_difference": 3.4, "mean_absolute_difference_as_percent_of_the_mean_size": 11.2, "mean_absolute_difference_in_changes_between_members_as_percent_of_their_mean_size": 18.2}, "ωB97M-V in C-PCM against ωB97M-V": {"on_each_member's_sign": {"agree": 6, "disagree": 0}, "on_each_pair's_order": {"agree": 11, "disagree": 0, "too_close_to_tell": 4}, "mean_difference": 4.97, "mean_absolute_difference_as_percent_of_the_mean_size": 12.5, "mean_absolute_difference_in_changes_between_members_as_percent_of_their_mean_size": 32.3}}}, {"quantity": "the path's highest free energy above the separate reactants at 25 °C, in kJ/mol", "methods_and_checks": ["Each cluster is a free molecule, whose name gives the bond that breaks after a dash, or as atoms 1 and 2 of its SMILES, and one step's rate isn't a film's etch rate. The functionals' values are def2-TZVPD single points by PySCF 2.15.1, in SMD water unless another continuum is named, on B3LYP-D4's structures, which a learned potential proposed, and with B3LYP-D4's vibrations. Any CCSD(T) is Psi4 1.11's DLPNO, with MP2's correction to the basis limit and ωB97M-V's solvation. The separate reactants are the cluster alone, and the etchant with its waters, each at 1 mol/L but for water, which is pure. Every method's barrier is along the path whose top is the lowest found by ωB97M-V, though it may start from a minimum beside that path, and every method's highest free energy is on that same path, which needn't be the lowest by the other methods. These calculations missed their check against measurements. ωB97M-V's barriers are 13 kJ/mol (17%) off on average for molecules in water, and order 49 of 53 clearly different pairs rightly, but its differences are about as far off as the measured ones are large. Against films' etch rates it's 27 kJ/mol (30%) off for Si, Ge and their compounds, and 44 (54%) too low for metals' oxides. It orders only 24 of 35 clear pairs of films rightly, and wrongly makes nitride faster than silica in dilute HF, and Ge slower than Si in H₂O₂."], "members": [{"member": "no further water molecules", "ωB97M-V": 63.2, "PBE0-D3(BJ)": 59.5, "r²SCAN-D4": 47.1, "LC-ωPBE-D3(BJ)": 64.6, "ωB97M-V in C-PCM": 64.1}, {"member": "1 further water molecule", "ωB97M-V": 35.3, "PBE0-D3(BJ)": 37.5, "r²SCAN-D4": 24.7, "LC-ωPBE-D3(BJ)": 40.2, "ωB97M-V in C-PCM": 38.1}, {"member": "2 further water molecules", "ωB97M-V": 40.3, "PBE0-D3(BJ)": 40.3, "r²SCAN-D4": 27.9, "LC-ωPBE-D3(BJ)": 46.5, "ωB97M-V in C-PCM": 47.9}, {"member": "3 further water molecules", "ωB97M-V": 32.7, "PBE0-D3(BJ)": 30.7, "r²SCAN-D4": 22.2, "LC-ωPBE-D3(BJ)": 35.5, "ωB97M-V in C-PCM": 34.0}, {"member": "4 further water molecules", "ωB97M-V": 34.0, "PBE0-D3(BJ)": 37.5, "r²SCAN-D4": 22.2, "LC-ωPBE-D3(BJ)": 40.7, "ωB97M-V in C-PCM": 51.0}, {"member": "6 further water molecules", "ωB97M-V": 19.9, "PBE0-D3(BJ)": 18.9, "r²SCAN-D4": 10.0, "LC-ωPBE-D3(BJ)": 24.5, "ωB97M-V in C-PCM": 22.5}], "agreement": {"margin": 4.0, "all methods": {"on_each_member's_sign": {"agree": 6, "disagree": 0}, "on_each_pair's_order": {"agree": 10, "disagree": 0, "too_close_to_tell": 5}}, "PBE0-D3(BJ) against ωB97M-V": {"on_each_member's_sign": {"agree": 6, "disagree": 0}, "on_each_pair's_order": {"agree": 10, "disagree": 0, "too_close_to_tell": 5}, "mean_difference": -0.167, "mean_absolute_difference_as_percent_of_the_mean_size": 5.5, "mean_absolute_difference_in_changes_between_members_as_percent_of_their_mean_size": 20.6}, "r²SCAN-D4 against ωB97M-V": {"on_each_member's_sign": {"agree": 6, "disagree": 0}, "on_each_pair's_order": {"agree": 11, "disagree": 0, "too_close_to_tell": 4}, "mean_difference": -11.9, "mean_absolute_difference_as_percent_of_the_mean_size": 31.6, "mean_absolute_difference_in_changes_between_members_as_percent_of_their_mean_size": 15.8}, "LC-ωPBE-D3(BJ) against ωB97M-V": {"on_each_member's_sign": {"agree": 6, "disagree": 0}, "on_each_pair's_order": {"agree": 12, "disagree": 0, "too_close_to_tell": 3}, "mean_difference": 4.43, "mean_absolute_difference_as_percent_of_the_mean_size": 11.8, "mean_absolute_difference_in_changes_between_members_as_percent_of_their_mean_size": 15.4}, "ωB97M-V in C-PCM against ωB97M-V": {"on_each_member's_sign": {"agree": 6, "disagree": 0}, "on_each_pair's_order": {"agree": 11, "disagree": 0, "too_close_to_tell": 4}, "mean_difference": 5.37, "mean_absolute_difference_as_percent_of_the_mean_size": 14.3, "mean_absolute_difference_in_changes_between_members_as_percent_of_their_mean_size": 41.4}}}]}